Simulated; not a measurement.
{"reaction": "PtCl2(CO)2 + (CH3)2NNH2 → Pt(CH3N(CH3)NH)Cl(CO)2 + HCl", "what": "Protolysis in the gas: the CH3N(CH3)NH of (CH3)2NNH2 takes the place of Cl on Pt, and that leaves with its H.", "about": "One reaction of two uncharged molecules in the gas. The first is a precursor for atomic layer or chemical vapour deposition, a fragment of one or the product of its earlier exchanges, and the other a co-reactant, etchant, by-product or radical that it may meet. Such reactions run where doses overlap, and are only analogues of those on a surface. The reaction was listed by rule, so the same pair may react faster in another way, and its molecules may never have been made. Each is taken as a monomer, though some, such as BH3 and many of Al's, dimerise. Formulas show which atoms are joined, and no multiple bonds.", "method": {"program": "PySCF 2.15.1, in Gaussian basis sets with density fitting. Elements beyond Kr have scalar-relativistic core potentials, and lighter ones no relativity.", "search": "The learned potential OrbMol-v2 searched each molecule's shapes, conformers and spins. It sought the path from random guesses with the bonds half made, and by drawing the free molecules together, and followed each saddle down on both sides. Isomers of one complex are taken to interconvert freely.", "structures": "The lowest few forms of each molecule and the lowest path's saddles were relaxed in ωB97X-D3(BJ), in def2-TZVP with def2-SVP on C and H. So were that path's intermediates, and the reactants' complex and the deepest one where the potential binds them by over 34 kJ/mol, in one whole spin. That functional also gave the harmonic vibrations (by finite differences), the dipoles, the Mayer bond orders and the Hirshfeld charges, whose free atoms are spherical, spin-restricted Hartree–Fock ones.", "energies": "Single points on those structures in def2-TZVPD, with no counterpoise correction. ωB97M-V is the main method, and each molecule has the spin that is lowest in it. Open shells are unrestricted, and so is a singlet saddle, pair's complex or molecule with a partly filled d shell, where ωB97X-D3(BJ) finds that lower. Those states were tested for stability only in that functional, from which the others start. The d⁰ molecules of Cr, Ru and Os were tested too, unless a doubt says otherwise, but are taken as open shells only where all four functionals prefer that by 8 kJ/mol or more, since exact exchange favours it. Other singlet molecules are restricted and untested. r²SCAN has no exact exchange, and usually puts barriers too low. Spin–orbit coupling is left out, but for the levels of free O, OH and halogen atoms, which are from separate first-order PBE0 runs in our DFT code.", "CCSD(T)": "On restricted Hartree–Fock orbitals with a frozen core, in def2-TZVPP, plus MP2's change on going to def2-QZVPP. It isn't extrapolated to a complete basis. Transition metals' outer s and p shells, and the d shells of Ga to Br and In to I, are correlated in these valence bases with no counterpoise correction, which overbinds their saddles and complexes (by up to 26 kJ/mol, or 39%, in a few tests in MP2).", "thermal_terms": "Ideal gases at 1 bar, of rigid rotors with unscaled harmonic vibrations, each in one conformer. The entropy of modes under about 100 cm⁻¹ is damped by Grimme's formula. All the methods share these terms.", "rates": "Transition-state theory from the free reactants over each saddle, with Eckart's tunnelling. That is in series with their meeting, as hard spheres 5 Å across, and with the products' parting, by detailed balance with such a meeting (or for a single product, with its falling apart at kT/h). They're forward rates, in the limit of high pressure, with any complex in a steady state. An error of 10 kJ/mol changes one eightfold at 300 °C. The shared entropies' error can be tenfold too, and isn't in the spread."}, "known_errors": ["Against measurements on small molecules, ωB97M-V missed three of our five marks. Its reaction enthalpies are off by 7 kJ/mol on average (8%) in 27 cases with no transition metal, which passed, and by 20 (24%) in 14 with one, which missed. Its 16 rates of abstraction are off threefold on average, which passed. Its 12 other rates are off twentyfold, and their changes between like cases by 106%, which missed. The worst are its only two of transition metals: Ti(NMe2)4 with NH3 is ten million times too slow, for no known reason, and Fe(CO)4 with H2, which changes spin, 20,000 times too fast. Its 20 activation energies are off by 7 kJ/mol (42%), which missed. In that order CCSD(T), which lacks that Ti case, is off by 6%, 16%, elevenfold, eightfold and 21%. Four more cases have no calculated rate. Nearly all the rates are of silanes and germanes, and none is of Mo, W, Ru, Rh or Ir, nor of an exchange between centres, a silylation, an addition to an oxo or a transfer of O.", "In 47 random cases with a rate, most of them small, a separate search from other random starts gave one over ten times higher in 1 (2%), by 300,000 times, and over ten times lower in 2.", "DFT refines only the potential's lowest saddle for a stage, unless that fails. "], "molecules": {"PtCl2(CO)2": {"spin": "singlet", "reacting_bonds": ["Pt–Cl 2.28 Å, order 0.81"], "charges_e": ["Pt +0.33"], "dipole_D": 5.68, "symmetry_number": 2}, "(CH3)2NNH2": {"spin": "singlet", "reacting_bonds": ["H–N 1.01 Å, order 0.99"], "dipole_D": 1.7, "symmetry_number": 1}, "Pt(CH3N(CH3)NH)Cl(CO)2": {"spin": "singlet", "reacting_bonds": ["Pt–N 1.97 Å, order 0.83"], "charges_e": ["Pt +0.34"], "dipole_D": 3.72, "symmetry_number": 1}, "HCl": {"spin": "singlet", "reacting_bonds": ["H–Cl 1.28 Å, order 0.99"], "dipole_D": 1.26, "symmetry_number": 1}}, "reaction_enthalpy_at_298_K_kJ_mol": {"ωB97M-V": 49.4, "PW6B95-D3(BJ)": 51.3, "PBE0-D3(BJ)": 48.4, "r²SCAN-D4": 42.5, "CCSD(T)": 38.6, "range": "12.7 kJ/mol, 28% of their mean size", "signs": "agree"}, "of_which_zero_point_kJ_mol": -12.8, "reaction_entropy_at_298_K_J_mol_K": -29.7, "ωB97M-V_reaction_free_energy_at_1_bar_kJ_mol": {"100 °C": 61.0, "200 °C": 64.6, "300 °C": 68.1, "400 °C": 71.6}, "paths": [{"whole_spin": "singlet", "tries": 328, "path": "The lowest found. A lower one may exist.", "stages": [{"imaginary_mode_cm-1": "109i", "enthalpy_over_the_free_reactants_at_298_K_kJ_mol": {"ωB97M-V": 141.6, "PW6B95-D3(BJ)": 136.5, "PBE0-D3(BJ)": 128.0, "r²SCAN-D4": 109.1, "range": "32.5 kJ/mol, 25% of their mean size", "signs": "agree"}, "of_which_zero_point_kJ_mol": -7.2, "entropy_at_298_K_J_mol_K": -186.2, "parting": ["Pt–Cl 3.57 Å, order 0.10", "H–N 1.67 Å, order 0.12"], "forming": ["Pt–N 2.07 Å, order 0.56; summed over that group's 2 donor atoms, 0.81", "H–Cl 1.36 Å, order 0.80"], "charge_on_the_first_reactants_atoms_e": -0.07, "structure_Å": "Pt 0.00 0.00 0.00; C -1.69 0.74 0.44; O -2.71 1.12 0.76; C -0.37 -1.75 0.73; O -0.53 -2.77 1.19; Cl 0.60 -2.24 -2.72; Cl 2.21 -0.72 0.31; C 1.95 2.05 -1.09; H 2.13 2.79 -1.88; H 2.08 2.49 -0.09; H 2.64 1.21 -1.21; N 0.56 1.56 -1.23; C -0.34 2.73 -1.28; H -0.03 3.38 -2.11; H -1.37 2.39 -1.47; H -0.29 3.28 -0.33; N 0.46 0.74 -2.38; H 0.71 -0.90 -2.52; H -0.50 0.84 -2.71"}], "lowest_complexes_found": [{"what": "the reactants' complex", "enthalpy_over_the_free_reactants_at_298_K_kJ_mol": {"ωB97M-V": -40.0, "PW6B95-D3(BJ)": -34.2, "PBE0-D3(BJ)": -37.9, "r²SCAN-D4": -39.1, "range": "5.8 kJ/mol, 15% of their mean size", "signs": "agree"}, "entropy_at_298_K_J_mol_K": -163.7, "parting": ["Pt–Cl 2.31 Å, order 0.76", "H–N 1.02 Å, order 0.98"], "forming": ["Pt–N 2.78 Å, order 0.00", "H–Cl 2.59 Å, order 0.05"], "charge_on_the_first_reactants_atoms_e": -0.01}]}], "rates": {"°C": [100, 200, 300, 400], "log10_rate_constant_cm3_per_molecule_and_s": {"ωB97M-V": [-36.1, -31.8, -29.0, -26.9], "PW6B95-D3(BJ)": [-35.3, -31.2, -28.5, -26.6], "PBE0-D3(BJ)": [-34.2, -30.3, -27.7, -25.9], "r²SCAN-D4": [-31.5, -28.2, -26.0, -24.4], "range": [4.6, 3.6, 3.0, 2.5]}, "ωB97M-V_log10_chance_per_collision": [-26.6, -22.3, -19.5, -17.6], "ωB97M-V_limited_at_300_°C_by": "a saddle", "ωB97M-V_tunnelling_factor_at_the_highest_saddle": [1.0, 1.0, 1.0, 1.0]}, "run_times": ["search over shapes, conformers and spins, with the learned potential OrbMol-v2, 4 runs (2 to 17 atoms): 10 to 103 s each on 4 vCPUs (AMD EPYC, Intel Xeon).", "ωB97X-D3(BJ) relaxations and vibrations, and single points in four functionals, in PySCF (7 atoms): 2,332 s on 16 vCPUs (AMD EPYC).", "ωB97X-D3(BJ) relaxations and vibrations, and single points in four functionals, in PySCF, 2 runs (2 to 12 atoms): 8 to 291 s each on 4 vCPUs (AMD EPYC).", "ωB97X-D3(BJ) relaxations and vibrations, and single points in four functionals, in PySCF (17 atoms): 5,632 s on 8 vCPUs (AMD EPYC).", "search for a reaction's path, with the learned potential OrbMol-v2, 3 runs (19 atoms): 784 to 984 s each on 16 vCPUs (AMD EPYC, Intel Xeon).", "ωB97X-D3(BJ) saddle search and vibrations, and single points in four functionals, in PySCF (19 atoms): 1,887 s on 16 vCPUs (AMD EPYC).", "ωB97X-D3(BJ) relaxation of a complex, its vibrations, and single points in four functionals, in PySCF (19 atoms): 2,045 s on 16 vCPUs (AMD EPYC).", "CCSD(T) in a triple-zeta basis, and MP2 in that and a quadruple-zeta one, in PySCF (7 atoms): 822 s on 16 vCPUs (AMD EPYC).", "CCSD(T) in a triple-zeta basis, and MP2 in that and a quadruple-zeta one, in PySCF (12 atoms): 357 s on 8 vCPUs (AMD EPYC).", "CCSD(T) in a triple-zeta basis, and MP2 in that and a quadruple-zeta one, in PySCF (17 atoms): 8,885 s on 32 vCPUs (AMD EPYC).", "CCSD(T) in a triple-zeta basis, and MP2 in that and a quadruple-zeta one, in PySCF (2 atoms): 4 s on 4 vCPUs (AMD EPYC)."]}